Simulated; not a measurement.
{"film": "amorphous In–Zn oxide (In:Zn = 5:1)", "defect": "an oxygen vacancy", "series": "Oxygen vacancies in amorphous In–Zn oxide (In:Zn = 5:1), from site to site", "method": "Plane-wave PAW DFT in our DFT code, at the one k-point (¼, ¼, ¼) and at the film's own fixed lattice. r²SCAN found the structures, with the middle of a smooth cutoff at 330 eV in the searches and then at 540 eV. HSE06, DD-PBE0 and HISS are single points at those structures, at 510 eV. DD-PBE0 has 1/ε∞ = 0.244 of exact exchange, by the film's calculated ε∞, and HISS is a double range-separated hybrid. An even number of electrons was relaxed without spin, and then tested for a lower magnetic state in r²SCAN, but in the hybrids only at saddles with a narrow gap. \"HSE06, relaxed\" is no single point, but has each structure converged again in HSE06. At each charge DFT relaxed starting structures about the site, and for a full shell that stayed there a learned potential proposed more. The lowest form at the site was taken, which needn't be the lowest in the cell. Where hops were searched, it then settled, step by step, into any lower minimum that it reaches with its electrons kept, either over less than 0.2 eV or, if that minimum is no hop away, by a way no higher than its lowest hop. Values are for the settled form unless they say otherwise. A vacancy lies at that O site of the perfect film which is left over when all O are matched to those by the least movement, so it can move while trapped electrons stay on some of the same metals. An ionised one often settles at another site, and its main level then includes that move. Annealing, which wasn't done, would let an ionised one find lower sites and the glass close up further about it, and so raise its levels. A hop moves an O or H by over 1.5 Å to another site, or changes what an H is bonded to. It keeps any trapped electrons at every minimum and saddle on its way, and in r²SCAN has a barrier back of at least 0.15 eV. Its barrier is r²SCAN's highest saddle over the start, with no zero-point energy or correction for images. Where it has several, those within 0.1 eV of that one were tested too, and some lower ones, as where its prefactor is large. Its rate adds the waiting time over any of them that lengthens the wait by a quarter or more in some method. An untested one may still be the slowest. A rate is along that one way, and counts no time in any minimum but the start. A hop's end may fall further. A single hop may be undone, so these aren't the activation energies of diffusion. Climbing-image nudged elastic bands (NEBs) ran towards the likeliest neighbouring minima. A saddle was sought at each hump, and any that converged was relaxed down both sides, until saddles, or NEBs with no hump, joined the two ends, or a few rounds had run. The lowest hops found are given, with each sort of end in turn. Rates are from harmonic transition-state theory with quantum modes and no thermal expansion, times Skodje and Truhlar's tunnelling factor for a parabolic barrier. A prefactor is one saddle's rate divided by exp(−barrier/kT), so it includes the zero-point energy, which the barrier leaves out. Every method's rate has r²SCAN's prefactor, in which any other mode within 15 cm⁻¹ of zero counts as 15. The modes are the whole cell's, at the lower cutoff. Structures and charges are r²SCAN's. In, Ga and Zn count as bonded to O within 2.65, 2.35 and 2.5 Å, and to H within 2.45, 2.2 and 2.25. A bond to O is broken or made if it passes that by 0.15 Å on both sides. Coordinates are in Å from the O, the vacant site, the H or the middle of two H.", "film's_making": "The film is modelled by 7 cubic, periodic and stoichiometric cells of 174 atoms, with no surface and no hydrogen of their own. A learned potential cooled each from a melt, at 30 K/ps from 1,900 to 700 K, at no pressure. Most compositions were cooled more slowly, but those like this one then tend to crystallise. 1 more of this film's cells was dropped for beginning to crystallise. r²SCAN relaxed the cells to zero pressure, though a cube keeps a shear stress of about 1 GPa, and aged them: it put a vacancy (neutral, and +2) or a proton at each O, or a hydride beside each metal atom, relaxed, undid that and relaxed again, and kept any form that was over 0.04 eV lower with no O–O or metal–metal bond. A wider search can still find lower ones. A sputtered or ALD film isn't made so, and its structure may differ.", "known_errors": "At 34 sites r²SCAN's search was repeated with twice the effort and another seed. Of their 50 lowest barriers, 37 stayed within 0.05 eV. The rest moved by a median of 24%, and three several-fold, mostly as the defect began in another form. At the full cutoff and with opposite finite differences, 12 hops' r²SCAN prefactors moved by 0.08 of a decade (root mean square; 20%), but the harmonic approximation itself wasn't tested. Converged again in cells eight times as large, in r²SCAN at the lower cutoff, 61 barriers moved by 0.10 eV (root mean square; 12% of their mean), and most where the defect rearranges the film widely. Nine more had saddles whose filled level lay over r²SCAN's conduction edge or within 0.3 eV of it, and at least four of those ionised. Even with their electrons kept at the defect, the nine fell by 25% on average (17% in HSE06 at those structures), and two by over 75%. At the same structures, 31 r²SCAN barriers differed in VASP by 0.05 eV (root mean square; 6%). Against the RPA at the same structures, 36 barriers of defects with H were on average 12% lower in r²SCAN, and 7 to 8% in HSE06 and DD-PBE0, while HISS's scattered by 12%. For 24 of bare vacancies, the root mean square difference was 5% in HSE06 and DD-PBE0, 10% in r²SCAN and 14% in HISS. ", "lab_check": "We found no measured barrier or rate that is known to be this defect's, so these values are unchecked. Models of films' anneals and transistors' drift that were built on like calculations have missed their tests against measurements.", "cell": {"atoms": "In60 Zn12 O102", "side_Å": 13.31, "film's_density_g/cm³": 6.63}, "site": "cell 2, site 136 (In4), an O that was chosen at random, apart from its cell's others", "charges": [{"charge": "+2", "start": {"vacant_O_site_in_the_perfect_film,_which_isn't_the_chosen_one": {"its_metals_(and_how_many_O_each_has)": "In at 2.18 Å (6 O), In at 2.18 Å (6 O), In at 2.39 Å (6 O), In at 2.50 Å (6 O)", "Bader_charge_e": -1.32, "electron's_potential_energy_over_the_mean_at_O_eV": 0.49}}, "search": "28 relaxations at neighbouring places, 78 NEBs and 71 saddles", "hops": [{"hop": "the vacancy moves", "saddles_on_the_way": 2, "at_the_highest": "a rearrangement on the way", "film's_change": {"furthest_move": "O by 2.76 Å", "move_over_0.5_Å": "19 O, 1 Zn and 3 In", "bonds_broken": "9 In–O and 4 Zn–O", "bonds_made": "11 In–O and 2 Zn–O"}, "saddle": {"its_unstable_mode_moves_most": "O", "moving_O's_metals": "In at 2.03 Å (6 O), In at 2.04 Å (5 O)", "atoms_within_3.5_Å_of_the_moving_O_xyz": "O 0.00 0.00 0.00; In 1.21 -1.38 -0.87; In -0.20 -0.27 2.01; O -2.34 0.33 -1.31; O -0.75 1.98 1.70; In -2.20 -1.74 -0.28; In -0.75 1.36 -2.39; O 1.03 0.20 -2.68; In 2.62 1.38 0.15; O 2.95 -0.65 0.19; O -0.93 -2.29 -1.82; O -1.90 -1.58 1.83; In -2.58 1.66 0.42; O 1.29 -2.81 0.84; O -1.31 2.92 -0.98; O 1.51 3.01 -0.53; O 1.53 -0.73 3.02", "imaginary_wavenumber_cm⁻¹": 140}, "end": {"metals_about_the_emptied_site": "InZn3"}, "end_over_the_start_eV": {"r²SCAN": -0.27, "HSE06": -0.15, "DD-PBE0": -0.16, "HISS": -0.05, "HSE06, relaxed": -0.13}, "barrier_eV": {"r²SCAN": 0.43, "HSE06": 0.51, "DD-PBE0": 0.5, "HISS": 0.62, "HSE06, relaxed": 0.52}, "barrier's_range_across_methods": {"eV": 0.19, "percent_of_their_mean": 36}, "zero-point_change_eV": -0.03, "other_saddles_that_slow_it": [{"over_r²SCAN's_highest_eV": {"r²SCAN": -0.03, "HSE06": 0.1, "DD-PBE0": 0.09, "HISS": 0.21}, "imaginary_wavenumber_cm⁻¹": 95, "zero-point_change_eV": -0.07, "prefactor_THz": {"100 °C": 20.0, "250 °C": 15.0, "400 °C": 13.0}}], "rates": {"100 °C": {"prefactor_THz": 3.7, "log10_of_the_rate_per_second": {"r²SCAN": 6.7, "HSE06": 5.0, "DD-PBE0": 5.2, "HISS": 2.2, "HSE06, relaxed": 4.8}, "range_in_decades": 4.6}, "250 °C": {"prefactor_THz": 3.2, "log10_of_the_rate_per_second": {"r²SCAN": 8.3, "HSE06": 7.2, "DD-PBE0": 7.2, "HISS": 5.2, "HSE06, relaxed": 7.0}, "range_in_decades": 3.1}, "400 °C": {"prefactor_THz": 3.0, "log10_of_the_rate_per_second": {"r²SCAN": 9.2, "HSE06": 8.3, "DD-PBE0": 8.4, "HISS": 6.9, "HSE06, relaxed": 8.2}, "range_in_decades": 2.3}}, "notes": ["Its rates count the other saddle given too, while the barrier and the prefactor beside them are those of r²SCAN's highest alone. A height over it is from single points at both saddles, as the search left them, with spin tested only at a narrow gap. Relaxed HSE06 takes HSE06's."]}, {"hop": "the vacancy moves", "saddles_on_the_way": 2, "at_the_highest": "a rearrangement on the way", "film's_change": {"furthest_move": "O by 2.18 Å", "move_over_0.5_Å": "8 O", "bonds_broken": "7 In–O and 1 Zn–O", "bonds_made": "7 In–O"}, "saddle": {"its_unstable_mode_moves_most": "O", "moving_O's_metals": "Zn at 1.89 Å (4 O), In at 2.05 Å (5 O), In at 2.39 Å (6 O)", "atoms_within_3.5_Å_of_the_moving_O_xyz": "O 0.00 0.00 0.00; Zn -1.15 -0.02 1.50; In 1.29 -1.53 -0.46; In 1.03 1.50 -1.55; O -2.45 1.00 0.28; In -2.22 0.08 -1.59; O 1.51 -0.47 -2.24; O -0.99 1.82 -2.14; O 2.51 1.88 -0.05; O -1.51 -1.64 -2.50; O 0.85 -3.14 0.89; O -1.98 -1.72 2.22; In -1.72 2.94 -0.38; O 3.11 -1.31 0.69", "imaginary_wavenumber_cm⁻¹": 53}, "end": {"metals_about_the_emptied_site": "InZn2"}, "end_over_the_start_eV": {"r²SCAN": 0.37, "HSE06": 0.45, "DD-PBE0": 0.45, "HISS": 0.57}, "barrier_eV": {"r²SCAN": 0.7, "HSE06": 0.8, "DD-PBE0": 0.79, "HISS": 0.96, "HSE06, relaxed": 0.79}, "barrier's_range_across_methods": {"eV": 0.25, "percent_of_their_mean": 31}, "zero-point_change_eV": -0.02, "rates": {"100 °C": {"prefactor_THz": 4.8, "log10_of_the_rate_per_second": {"r²SCAN": 3.2, "HSE06": 1.9, "DD-PBE0": 2.0, "HISS": -0.2, "HSE06, relaxed": 2.0}, "range_in_decades": 3.4}, "250 °C": {"prefactor_THz": 4.4, "log10_of_the_rate_per_second": {"r²SCAN": 5.9, "HSE06": 5.0, "DD-PBE0": 5.0, "HISS": 3.4, "HSE06, relaxed": 5.0}, "range_in_decades": 2.4}, "400 °C": {"prefactor_THz": 4.3, "log10_of_the_rate_per_second": {"r²SCAN": 7.4, "HSE06": 6.7, "DD-PBE0": 6.7, "HISS": 5.5, "HSE06, relaxed": 6.7}, "range_in_decades": 1.9}}, "notes": ["At the end, relaxing in HSE06 led to another structure, with a move of 0.8 Å, so that has no value."]}, {"hop": "the vacancy moves", "saddles_on_the_way": 4, "film's_change": {"furthest_move": "O by 3.33 Å", "move_over_0.5_Å": "10 O and 5 In", "bonds_broken": "13 In–O and 1 Zn–O", "bonds_made": "12 In–O"}, "saddle": {"its_unstable_mode_moves_most": "O", "moving_O's_metals": "In at 2.09 Å (5 O), In at 2.13 Å (5 O), In at 2.48 Å (6 O), In at 2.61 Å (6 O)", "atoms_within_3.5_Å_of_the_moving_O_xyz": "O 0.00 0.00 0.00; In 2.07 0.21 -0.26; In -1.86 -0.28 0.99; In -0.01 1.71 -1.80; O 0.98 -0.07 -2.30; In -0.48 -1.69 -1.94; O -2.37 -1.25 -0.85; O -0.80 0.04 2.81; O 2.01 2.22 -0.84; O -2.48 1.70 0.93; In 1.26 0.34 2.99; O -1.97 1.11 -2.39; O 2.80 -0.07 1.72; O -0.96 -2.80 1.56; O 1.10 2.42 2.05; In -0.87 2.99 1.36", "imaginary_wavenumber_cm⁻¹": 110}, "end": {"metals_about_the_emptied_site": "In4"}, "end_over_the_start_eV": {"r²SCAN": -0.03, "HSE06": -0.02, "DD-PBE0": -0.03, "HISS": 0.02, "HSE06, relaxed": -0.02}, "barrier_eV": {"r²SCAN": 0.77, "HSE06": 0.76, "DD-PBE0": 0.76, "HISS": 0.81}, "barrier's_range_across_methods": {"eV": 0.05, "percent_of_their_mean": 6}, "zero-point_change_eV": 0.0, "rates": {"100 °C": {"prefactor_THz": 13.0, "log10_of_the_rate_per_second": {"r²SCAN": 2.8, "HSE06": 2.8, "DD-PBE0": 2.8, "HISS": 2.2}, "range_in_decades": 0.6}, "250 °C": {"prefactor_THz": 13.0, "log10_of_the_rate_per_second": {"r²SCAN": 5.8, "HSE06": 5.8, "DD-PBE0": 5.8, "HISS": 5.3}, "range_in_decades": 0.4}, "400 °C": {"prefactor_THz": 14.0, "log10_of_the_rate_per_second": {"r²SCAN": 7.4, "HSE06": 7.4, "DD-PBE0": 7.4, "HISS": 7.1}, "range_in_decades": 0.3}}, "notes": ["At the saddle, relaxing in HSE06 led to another structure, with a move of 0.9 Å, so that has no value."]}], "notes": ["The search ended while the defect was still finding lower forms, so few of this one's hops were tried.", "The search also has a saddle that r²SCAN converged from a structure to which HSE06 had carried a higher one."]}, {"charge": "0", "start": {"vacant_O_site_in_the_perfect_film": {"its_metals_(and_how_many_O_each_has)": "In at 2.07 Å (5 O), In at 2.18 Å (6 O), In at 2.22 Å (5 O), In at 2.28 Å (6 O)", "Bader_charge_e": -1.29, "electron's_potential_energy_over_the_mean_at_O_eV": -0.44}, "trapped_electrons": {"of_the_highest_filled_level": "In with 5 O has 17% (and gains 0.56 e), In with 5 O has 15% (and gains 0.41 e)", "closest_of_those_metals": "In–In at 2.99 Å, against 3.37 in the perfect film"}}, "search": "14 relaxations at neighbouring places, 20 NEBs and 13 saddles", "ionising": "It can give electrons to the conduction band. In r²SCAN the lowest such way found has its top 0.07 eV over the start. That is only an upper bound, and has no rate, since the band lies well over its true edge at this k-point. That way is lower than any hop that was found at this charge, so in r²SCAN it would probably ionise first.", "hops": [{"hop": "the vacancy moves", "saddles_on_the_way": 4, "at_the_highest": "a rearrangement on the way", "film's_change": {"furthest_move": "O by 3.52 Å", "move_over_0.5_Å": "6 O, 1 Zn and 2 In", "bonds_broken": "8 In–O and 1 Zn–O", "bonds_made": "4 In–O and 1 Zn–O"}, "saddle": {"its_unstable_mode_moves_most": "O", "moving_O's_metals": "In at 2.13 Å (5 O), In at 2.26 Å (5 O), In at 2.32 Å (6 O)", "atoms_within_3.5_Å_of_the_moving_O_xyz": "O 0.00 0.00 0.00; In 1.19 1.09 -1.39; In -2.09 0.25 -0.83; In -0.24 1.87 1.36; In 1.47 -2.32 -0.36; O 1.71 -0.74 -2.16; O -2.32 1.41 0.92; O 0.63 2.78 -0.36; O -2.47 -1.76 -0.01; O 1.51 1.39 2.44; Zn -1.79 -1.88 1.88; O -0.35 -3.04 1.04; In 3.02 0.19 1.45; O 3.14 1.47 -0.27", "imaginary_wavenumber_cm⁻¹": 82}, "end": {"trapped_electrons": {"of_the_highest_filled_level": "In with 4 O has 17% (and gains 0.49 e), In with 5 O has 17% (and gains 0.51 e)", "closest_of_those_metals": "In–In at 2.96 Å, against 3.41 in the perfect film"}, "metals_about_the_emptied_site": "In3"}, "end_over_the_start_eV": {"r²SCAN": -0.13, "HSE06": -0.26, "DD-PBE0": -0.27, "HISS": -0.55}, "barrier_eV": {"r²SCAN": 1.4, "HSE06": 1.67, "DD-PBE0": 1.72, "HISS": 1.96}, "barrier's_range_across_methods": {"eV": 0.57, "percent_of_their_mean": 33}, "zero-point_change_eV": 0.01, "other_saddles_that_slow_it": [{"over_r²SCAN's_highest_eV": {"r²SCAN": 0.0, "HSE06": -0.34, "DD-PBE0": -0.39, "HISS": -0.78}, "imaginary_wavenumber_cm⁻¹": 118, "zero-point_change_eV": 0.09, "prefactor_THz": {"100 °C": 0.024, "250 °C": 0.034, "400 °C": 0.04}}], "rates": {"100 °C": {"prefactor_THz": 0.41, "log10_of_the_rate_per_second": {"DD-PBE0": -11.6}}, "250 °C": {"prefactor_THz": 0.41, "log10_of_the_rate_per_second": {"DD-PBE0": -4.9}}, "400 °C": {"prefactor_THz": 0.42, "log10_of_the_rate_per_second": {"DD-PBE0": -1.3}}}, "notes": ["At the saddle, in r²SCAN, HSE06, HISS and relaxed HSE06, the highest filled level lies over the conduction edge or within 0.3 eV of it, so in a larger cell the band may take its electrons.", "At the saddle, in HISS, two electrons are unpaired, though the structure was found without spin.", "At the saddle, the program warns of gap_may_close in HSE06, DD-PBE0, HISS and relaxed HSE06.", "At the saddle, relaxing in HSE06 led to another structure, with a move of 0.7 Å, so that has no value.", "At the end, in r²SCAN, the highest filled level lies over the conduction edge or within 0.3 eV of it, so in a larger cell the band may take its electrons.", "Its rates count the other saddle given too, while the barrier and the prefactor beside them are those of r²SCAN's highest alone. A height over it is from single points at both saddles, as the search left them, with spin tested only at a narrow gap."]}], "notes": ["At the start, in r²SCAN, the highest filled level lies over the conduction edge or within 0.3 eV of it, so in a larger cell the band may take its electrons.", "At the start, relaxing in HSE06 led to another structure, with a move of 0.5 Å, so that has no value."]}], "note_on_the_runs": "A run of rough relaxations has up to four, with the time of all and the steps of the longest.", "run_times": ["rough r²SCAN relaxations of a search, in our DFT code, 8 runs (173 atoms): 116 to 337 s each on 8 vCPUs (AMD EPYC).", "rough r²SCAN bands, with their saddles and descents, in our DFT code, 98 runs (173 atoms): 86 to 2,305 s each on 8 vCPUs (AMD EPYC, Intel Xeon).", "rough r²SCAN relaxations of a search, in our DFT code, 7 runs (173 atoms): 216 to 1,897 s each on 4 vCPUs (AMD EPYC, Intel Xeon).", "r²SCAN saddle search and single point, in our DFT code, 5 runs (173 atoms): 263 to 1,022 s each on 8 vCPUs (AMD EPYC, AMD EPYC 9755, Intel Xeon).", "HSE06 saddle search and single point, in our DFT code, 5 runs (173 atoms): 31 to 85 s each on one H100.", "a rough r²SCAN saddle and its descents, in our DFT code (173 atoms): 2,330 s on 4 vCPUs (Intel Xeon).", "single points in HSE06, DD-PBE0, HISS, with the search for lower states, in our DFT code, 8 runs (173 atoms): 38 to 223 s each on one H100.", "r²SCAN relaxation and single point, in our DFT code, 5 runs (173 atoms): 224 to 576 s each on 8 vCPUs (AMD EPYC, AMD EPYC 9755, Intel Xeon).", "HSE06 relaxation and single point, in our DFT code, 4 runs (173 atoms): 21 to 23 s each on one H100.", "the whole cell's rough r²SCAN force constants, by finite differences, in our DFT code, 8 runs (173 atoms): 186 to 295 s each on one H100.", "single points in r²SCAN, HSE06, DD-PBE0, HISS, with the search for lower states, in our DFT code, 6 runs (173 atoms): 41 to 269 s each on one H100."]}